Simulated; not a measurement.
{"formula": "BaAl4O7", "space_group": "C2/c", "property": "lattice thermal conductivity", "of": {"temperature_K": 300}, "method": {"name": "the phonons' Boltzmann equation with three-phonon, four-phonon and isotope scattering, and wave-like tunnelling between branches, on forces from r²SCAN", "program": "The DFT code, phono3py 4.13 and FourPhonon 1.3, with our own scripts for the force constants", "known_error": "In our test of r²SCAN near 300 K on 44 crystals that are bonded in three dimensions, it lay typically 13% above single crystals' measured values and 50% above polycrystals', and one in ten was off by a factor of 2."}, "notes": ["The crystal is taken as perfectly ordered, and any mixing of its elements on one kind of site, as in a solid solution, would usually lower the conductivity, and greatly if their masses differ widely.", "The conductivity is a mean over directions, for the perfect lattice as it is at 0 K, whether or not that survives to this temperature.", "The force constants were fitted to the forces in 70 randomly displaced supercells, with Born charges found by perturbation theory with r²SCAN.", "The strongest bonds set the cubic forces' share, which says little of a loosely held atom.", "The carriers' medians are weighted by the heat that each mode carries, and that of the free path needn't be the product of the other two. These medians follow whichever modes still carry the heat, so more scattering can raise them.", "Branches are counted from the lowest at each wavevector.", "The phonons' mesh has 270 wavevectors, and a listed mode's share of the heat is that of all its equivalent wavevectors together. The modes nearest Γ also stand for the longer waves that the mesh misses, so their shares, and those of the lowest frequencies, depend on the mesh.", "Tunnelling between branches is in the conductivity, and is left out of the shares of the heat and of the medians.", "The grains' walls are taken to scatter every phonon.", "An element's sites are numbered in the order in which the structure lists them.", "Wavevectors q are in the reciprocal axes of the conventional cell.", "The remaining notes are on the crystal's structure and ground state.", "The gap in r²SCAN is typically 20 to 30% too narrow, by our tests."], "caution": "Some of these results are doubtful; see the notes after them.", "structure": {"cell": {"a": 13.201, "b": 9.247, "c": 5.614, "beta": 104.46}, "sites": [["Ba", "4e", 0, 0.1977, 0.25], ["Al", "8f", 0.1239, 0.4351, 0.7849], ["Al", "8f", 0.1736, 0.085, 0.7943], ["O", "4e", 0, 0.4934, 0.25], ["O", "8f", 0.1246, 0.0287, 0.0413], ["O", "8f", 0.1336, 0.2582, 0.6976], ["O", "8f", 0.1878, 0.4488, 0.1092]], "relaxed_in": "r²SCAN", "starting_structure": "a guess, made by putting other elements into another crystal's structure, and relaxing or resizing it with learned potentials"}, "values": {"conductivity_W_per_m_K": 7.1, "conductivity_by_axis_W_per_m_K": null, "isotopically_pure_conductivity_W_per_m_K": 7.1, "conductivity_in_100_nm_grains_W_per_m_K": 4.6, "frequency_below_which_heat_is_carried_in_100_nm_grains_cm-1": {"50%": 140, "90%": 410}, "percent_of_heat_by_the_lowest_three_branches_in_100_nm_grains": 37, "lattice_thermal_diffusivity_mm2_per_s": 3.5, "isochoric_heat_capacity_MJ_per_m3_K": 2.03, "heat_carriers": {"median_free_path_nm": 47, "median_speed_km_per_s": 3.0, "median_lifetime_ps": 16, "percent_of_heat_capacity_that_carries_half_the_heat": 0.67}, "frequency_below_which_heat_is_carried_cm-1": {"50%": 58, "90%": 331}, "percent_of_heat_by_frequency_cm-1": {"0 to 50": 39, "50 to 100": 25, "100 to 150": 7, "150 to 200": 6, "200 to 250": 7, "250 to 300": 6, "300 to 350": 3, "350 to 400": 2, "400 to 450": 1, "450 to 500": 1, "over 500": 4}, "percent_of_heat_by_branch": {"1": 21, "2": 26, "3": 13, "4": 2, "5": 1, "6": 0, "7 to 72": 37}, "modes_that_carry_the_most_heat": [{"branch": 2, "at": "q = (0, 0, 1/9)", "equivalent_wavevectors": 2, "frequency_cm-1": 27, "speed_km_per_s": 3.8, "lifetime_ps": 150, "percent_of_heat": 5.0}, {"branch": 2, "at": "q = (0, 1/5, 0)", "equivalent_wavevectors": 2, "frequency_cm-1": 26, "speed_km_per_s": 3.5, "lifetime_ps": 130, "percent_of_heat": 3.8}, {"branch": 1, "at": "q = (0, 1/5, 0)", "equivalent_wavevectors": 2, "frequency_cm-1": 21, "speed_km_per_s": 2.6, "lifetime_ps": 200, "percent_of_heat": 3.2}, {"branch": 1, "at": "q = (1/3, 0, 0)", "equivalent_wavevectors": 2, "frequency_cm-1": 28, "speed_km_per_s": 3.0, "lifetime_ps": 110, "percent_of_heat": 3.1}, {"branch": 3, "at": "q = (0, 1/5, 0)", "equivalent_wavevectors": 2, "frequency_cm-1": 52, "speed_km_per_s": 7.0, "lifetime_ps": 23, "percent_of_heat": 2.8}, {"branch": 3, "at": "q = (0, 0, 1/9)", "equivalent_wavevectors": 2, "frequency_cm-1": 51, "speed_km_per_s": 7.1, "lifetime_ps": 23, "percent_of_heat": 2.6}, {"branch": 1, "at": "q = (1/3, 0, −1/9)", "equivalent_wavevectors": 2, "frequency_cm-1": 31, "speed_km_per_s": 3.2, "lifetime_ps": 90, "percent_of_heat": 2.5}, {"branch": 2, "at": "q = (1/3, 1/5, 0)", "equivalent_wavevectors": 4, "frequency_cm-1": 43, "speed_km_per_s": 3.5, "lifetime_ps": 42, "percent_of_heat": 2.5}], "heat_capacity_weighted_anharmonic_linewidth_percent_of_frequency": 1.2, "cubic_forces_at_classical_thermal_displacements_percent_of_harmonic": 14, "four_phonon_percent_of_heat_carrying_phonons_scattering": 5, "tunnelling_percent_of_conductivity": 8}, "ground_state": {"method": "r²SCAN", "program": "dft", "energy_above_hull_meV_per_atom": 17, "magnetic_order": "none"}, "notes_on_the_results": {"notes": ["The values by direction aren't settled, since the mesh of phonons is too coarse for them.", "The conductivity would be 5% higher without four-phonon scattering, and 1% lower in the relaxation-time approximation.", "Our own correction for the longest sound waves, which phono3py's mesh samples poorly, gives 16% of the conductivity.", "Tunnelling isn't calculated again for the mean values without four-phonon scattering, with one isotope of each element and in grains, but is held at 0.56 W/(m K).", "By the fitted force constants, the lowest optical mode at Γ is 71 cm⁻¹, with 90% of its kinetic energy on Ba; and the lowest mode of the waves that double the cell, at the zone-boundary point q = (1, 0, 0), is 36 cm⁻¹, with 61% of its kinetic energy on Ba, 23% on O (10% on O2) and 15% on Al (10% on Al2). Under 40 cm⁻¹ the fit can be off by tens of cm⁻¹, and can hide a weak instability.", "A separate calculation of its harmonic spectrum, by frozen waves, found no imaginary mode at its own wavevectors."]}, "run_times": {"this_property": ["Drawing of randomly displaced supercells: 3 s on 4 vCPUs (AMD EPYC).", "r²SCAN single point, 72 runs: from 8 s (120 atoms, 2 k-points) to 25 s (120 atoms, 6 k-points) on 16 vCPUs (AMD EPYC), summing to 16 min.", "r²SCAN single point, 2 runs (72 atoms, 3 k-points): 16 s each on 4 vCPUs (AMD EPYC).", "r²SCAN DFPT permittivity and Born charges with their ground state (24 atoms, 32 k-points, further k-points of its own for the field's response): 18 s on 16 vCPUs (AMD EPYC).", "phono3py and FourPhonon, phonon Boltzmann transport with three-phonon scattering and randomly sampled four-phonon processes, after a fit of force constants to given forces (24 atoms, 270 three-phonon q-points): 7.5 min on 16 vCPUs (Intel Xeon).", "Together these used 6.4 vCPU-hours."]}}